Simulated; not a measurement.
{"property": "how strain changes a point defect's energies", "host": "zircon-type HfSiO4", "formula": "HfSiO4", "defect": "La on a site of Hf paired with Ti on a site of Hf", "symbol": "La_Hf–Ti_Hf", "method": "Plane-wave PAW DFT, in a supercell of 180 sites with one k-point away from Γ, Gaussian smearing of 0.01 eV and no symmetry, at 0 K and without vibrations, dispersion or spin–orbit coupling. Each charge starts from its own lowest site, structure and spin, which a search of many sites, rebonded shapes and random moves had found in r²SCAN and HSE06, without strain and with an older build. HSE06 relaxed the atoms to 0.005 eV/Å without strain, and to 0.01 at each strain of the series. DD-r²SCAN, r²SCAN and HSEsol each moved the atoms again, without strain. Each method has its own lattice and elastic constants, and its cutoff's middle is 510 eV in HSE06, 570 eV in DD-r²SCAN, 570 eV in r²SCAN and 570 eV in HSEsol. DD-r²SCAN is a dielectric-dependent global hybrid on r²SCAN, whose 26.9% of exact exchange is the inverse of r²SCAN's optical permittivity. Each relaxed cell was searched for lower electronic states, with an open shell's net spin held. A strained one starts from the unstrained structure and magnetic order, so another form may come lower under strain. Dipoles come from the stress less the perfect supercell's, averaged over the defect's own symmetry. Charged formation energies have Kumagai and Oba's correction, with r²SCAN's static permittivity and its slope in the strain. Their dipoles take the band edge's own slope, in place of the program's estimated offset.", "known_error": "Against measurements, and as a share of their mean size, HSE06 missed the volumes of 12 dopants in Si, Ge, GaAs and diamond by 20% on average, the pressure shifts of 16 levels in Si, Ge, GaAs and InP by 19%, and the traceless dipoles of 6 defects in Si and diamond by 26%, with every clear sign right. Most of those levels' shifts are largely the band's own. No other host was checked, and so no oxide or nitride.", "definitions": "Strain and stress are positive in tension. The conventional cell's a lies along x and its b in the plane of x and y, and tensors are listed as xx, yy, zz, yz, xz and xy. The elastic dipole is minus the formation energy's slope in the strain, with the atoms' chemical potentials fixed. The relaxation volume is that energy's slope in the pressure, where 1 Å³ is 6.24 meV/GPa. It's the crystal's change of volume at a fixed number of sites. An atom's listed neighbours are only its nearest, and may leave out bonds that are over about a tenth longer. A charged defect's values depend on where its electrons go, and have the Fermi level tied to the valence band's top unless they name the conduction band. Where a strain splits either edge, dipoles and slopes take its mean, while the series takes the highest valence state and the lowest conduction one. Under biaxial strain the crystal is a film on the named plane with a free face, and under uniaxial stress a bar along the named direction with free sides, both by linear elasticity. Slopes are for the printed orientation under each equivalent plane or direction. The series takes at each sign the one that lowers the energy most, as if the defect could turn. Each charge is oriented and turned by itself, so the difference of two charges' printed slopes needn't be a level's. The values hold only for the printed form and its copies under the host's symmetry. Any form on an unlike site or along an unlike bond wasn't strained, though it can lie close in energy and have slopes of the other sign.", "notes": ["By the search it can also take the charge -3, -2 and +2, at which it wasn't strained.", "All the methods share a supercell and k-point that needn't have the host's symmetry. Where an unpaired electron has nearly equal orbitals to choose from, that can pick one or turn the dipole.", "r²SCAN has no value for the charge +1, since an atom moved 0.45 Å from HSE06's structure."], "host_crystal": {"space_group": "I4_1/amd", "a_b_c_Å": {"HSE06": [6.591, 6.591, 5.958], "DD-r²SCAN": [6.552, 6.552, 5.937], "r²SCAN": [6.581, 6.581, 5.971], "HSEsol": [6.547, 6.547, 5.927]}, "volume_per_atom_Å3": {"HSE06": 10.78, "DD-r²SCAN": 10.62, "r²SCAN": 10.78, "HSEsol": 10.58}, "bulk_modulus_GPa": {"HSE06": 231, "DD-r²SCAN": 248, "r²SCAN": 235, "HSEsol": 244}, "elastic_constants_in_HSE06_GPa": {"C11": 438, "C12": 66, "C13": 155, "C33": 507, "C44": 116, "C66": 53}, "band_gap_eV": {"HSE06": 7.24, "DD-r²SCAN": 8.67, "r²SCAN": 5.99, "HSEsol": 7.25}, "gap_under_pressure_meV_per_GPa": {"HSE06": 24.6, "DD-r²SCAN": 24.3, "r²SCAN": 24.8, "HSEsol": 22.5}, "dipole_to_add_per_unit_charge_for_the_conduction_band_in_HSE06_eV": [5.8, 5.8, 5.3, 0.0, 0.0, 0.0]}, "states": [{"charge": 1, "net_spin_μB": 2, "structure_in_HSE06": {"point_group_within_0.04_Å": "1", "in_words": "One Ti has 7 O at 1.91 to 2.10 Å, and lies 0.23 Å from a site of Hf, which in the perfect crystal has 8 neighbours at a mean 2.19 Å. One La has 8 O at 2.31 to 2.46 Å and 2 Si at 3.07 Å, and lies on a site of Hf, which in the perfect crystal has 8 neighbours at a mean 2.19 Å. The host's other largest moves are O by 0.61 Å, O by 0.55 Å, O by 0.52 Å and O by 0.39 Å. The largest moments, in μB, are 0.56 on O, 0.50 on O and 0.28 on O.", "nearest_atoms_Å": ["Ti -1.56 -0.03 0.86", "La 1.56 0.03 -0.86", "O 0.31 0.00 1.26", "O -0.90 0.01 -1.07", "O -3.61 0.00 0.98", "O -1.66 -1.22 2.56", "O -1.63 -2.03 0.28", "O -1.65 1.99 0.29", "O -1.68 1.17 2.56", "O 1.67 -2.25 -0.47", "O 3.86 0.01 -1.24", "O 1.70 2.44 -0.53", "O 1.63 1.25 -2.96", "O 2.88 0.02 1.19", "O 1.62 -1.30 -2.92", "O -3.19 -0.29 -1.68", "Si 1.65 -0.02 2.22", "Si 1.67 -0.05 -3.92", "O 1.42 4.80 -0.07", "O -4.92 -1.19 -2.78"]}, "Bader_charges_and_volumes_in_HSE06": "Ti +2.51 e and 6.9 Å³; La +2.28 e and 16.1 Å³; the perfect host's Hf +2.85 e and 9.4 Å³; the perfect host's O -1.54 e and 13.1 Å³; the perfect host's Si +3.30 e and 2.8 Å³", "elastic_dipole_eV": {"HSE06": [14.9, 16.1, 26.3, -0.3, 0.2, 0.5], "DD-r²SCAN": [16.2, 17.2, 28.3, 0.2, 0.5, 0.6], "HSEsol": [14.3, 15.7, 26.1, -0.3, -0.1, 0.5]}, "relaxation_volume_Å3": {"HSE06": 12.4, "DD-r²SCAN": 12.5, "HSEsol": 11.5}, "relaxation_volume_with_the_Fermi_level_at_the_conduction_band_Å3": {"HSE06": 16.3, "DD-r²SCAN": 16.4, "HSEsol": 15.1}, "slopes_of_the_formation_energy": {"meV_per_%_of_biaxial_strain": {"(0 0 1)": {"HSE06": -150, "DD-r²SCAN": -162, "HSEsol": -141}}, "meV_per_%_of_strain_under_uniaxial_stress": {"[1 0 0]": {"HSE06": -65, "DD-r²SCAN": -71, "HSEsol": -59}, "[0 1 0]": {"HSE06": -78, "DD-r²SCAN": -82, "HSEsol": -74}}}}, {"charge": 0, "net_spin_μB": 1, "structure_in_HSE06": {"point_group_within_0.04_Å": "1", "in_words": "One Ti has 7 O at 1.90 to 2.10 Å, and lies 0.23 Å from a site of Hf, which in the perfect crystal has 8 neighbours at a mean 2.19 Å. One La has 8 O at 2.31 to 2.48 Å and 2 Si at 3.04 to 3.08 Å, and lies on a site of Hf, which in the perfect crystal has 8 neighbours at a mean 2.19 Å. The host's other largest moves are O by 0.63 Å and O by 0.54 Å. The largest moments, in μB, are 0.54 on O and 0.30 on O.", "nearest_atoms_Å": ["Ti -1.55 0.00 0.86", "La 1.55 0.00 -0.86", "O 0.31 0.00 1.27", "O -0.92 0.03 -1.05", "O -3.61 0.01 0.99", "O -1.67 -1.19 2.56", "O -1.65 2.02 0.30", "O -1.67 1.20 2.57", "O -1.63 -2.02 0.29", "O 1.68 -2.27 -0.47", "O 1.67 2.27 -0.47", "O 3.88 0.01 -1.22", "O 1.64 1.29 -2.93", "O 1.63 -1.28 -2.93", "O 2.89 0.01 1.20", "Si 1.67 0.00 -3.90", "O -3.21 -0.29 -1.69", "Si 1.65 0.00 2.21", "O -4.92 -1.18 -2.77"]}, "Bader_charges_and_volumes_in_HSE06": "Ti +2.50 e and 6.9 Å³; La +2.27 e and 15.9 Å³", "elastic_dipole_eV": {"HSE06": [13.2, 17.8, 21.0, 0.2, -0.2, -0.9], "DD-r²SCAN": [15.0, 18.3, 22.5, 0.3, 0.2, -0.6], "r²SCAN": [14.3, 18.2, 22.0, 0.1, 0.2, -0.7], "HSEsol": [12.7, 17.6, 20.9, 0.3, -0.3, -0.9]}, "relaxation_volume_Å3": {"HSE06": 11.6, "DD-r²SCAN": 11.6, "r²SCAN": 12.0, "HSEsol": 10.8}, "slopes_of_the_formation_energy": {"meV_per_%_of_biaxial_strain": {"(0 0 1)": {"HSE06": -182, "DD-r²SCAN": -195, "r²SCAN": -188, "HSEsol": -176}}, "meV_per_%_of_strain_under_uniaxial_stress": {"[1 0 0]": {"HSE06": -62, "DD-r²SCAN": -75, "r²SCAN": -68, "HSEsol": -57}, "[0 1 0]": {"HSE06": -110, "DD-r²SCAN": -110, "r²SCAN": -110, "HSEsol": -109}}}}, {"charge": -1, "net_spin_μB": 0, "structure_in_HSE06": {"point_group_within_0.1_Å": "m", "in_words": "One Ti has 7 O at 1.94 to 2.17 Å, and lies on a site of Hf, which in the perfect crystal has 8 neighbours at a mean 2.19 Å. One La has 8 O at 2.31 to 2.48 Å and 2 Si at 3.04 to 3.06 Å, and lies on a site of Hf, which in the perfect crystal has 8 neighbours at a mean 2.19 Å. The host's other largest moves are O by 0.37 Å and O by 0.35 Å.", "nearest_atoms_Å": ["Ti -1.59 0.00 0.81", "La 1.59 0.00 -0.81", "O 0.29 0.00 1.31", "O -0.75 -0.01 -1.03", "O -3.61 0.01 1.09", "O -1.66 -2.01 0.32", "O -1.66 2.01 0.32", "O -1.67 -1.21 2.60", "O -1.67 1.20 2.60", "O 1.67 -2.28 -0.42", "O 1.66 2.28 -0.43", "O 3.90 0.01 -1.17", "O 1.64 1.29 -2.88", "O 1.64 -1.29 -2.88", "O 2.89 0.00 1.27", "O -3.12 0.01 -1.44", "Si 1.66 0.00 -3.85", "Si 1.62 0.00 2.25"]}, "Bader_charges_and_volumes_in_HSE06": "Ti +2.51 e and 7.0 Å³; La +2.26 e and 15.6 Å³", "elastic_dipole_eV": {"HSE06": [15.8, 15.7, 19.3, 0.0, 1.3, 0.0], "DD-r²SCAN": [17.0, 16.8, 20.5, 0.0, 1.3, 0.0], "r²SCAN": [17.0, 17.0, 20.3, 0.0, 0.9, 0.0], "HSEsol": [15.9, 15.7, 19.1, 0.0, 1.2, 0.0]}, "relaxation_volume_Å3": {"HSE06": 11.4, "DD-r²SCAN": 11.4, "r²SCAN": 12.1, "HSEsol": 10.9}, "relaxation_volume_with_the_Fermi_level_at_the_conduction_band_Å3": {"HSE06": 7.5, "DD-r²SCAN": 7.5, "r²SCAN": 8.1, "HSEsol": 7.3}, "slopes_of_the_formation_energy": {"meV_per_%_of_biaxial_strain": {"(0 0 1)": {"HSE06": -197, "DD-r²SCAN": -213, "r²SCAN": -214, "HSEsol": -199}}, "meV_per_%_of_strain_under_uniaxial_stress": {"[1 0 0]": {"HSE06": -94, "DD-r²SCAN": -103, "r²SCAN": -102, "HSEsol": -95}, "[0 1 0]": {"HSE06": -93, "DD-r²SCAN": -100, "r²SCAN": -101, "HSEsol": -92}}}}], "levels": [{"transition": "(+1/0)", "above_the_valence_band_eV": {"HSE06": 0.29, "DD-r²SCAN": 0.95, "HSEsol": 0.26}, "growth_of_its_distance_from_the_valence_band_meV_per_GPa": {"HSE06": -5, "DD-r²SCAN": -6, "HSEsol": -4}, "growth_of_its_distance_from_the_conduction_band_meV_per_GPa": {"HSE06": 30, "DD-r²SCAN": 30, "HSEsol": 27}}, {"transition": "(0/-1)", "above_the_valence_band_eV": {"HSE06": 0.93, "DD-r²SCAN": 1.62, "r²SCAN": 0.27, "HSEsol": 0.91}, "growth_of_its_distance_from_the_valence_band_meV_per_GPa": {"HSE06": -1, "DD-r²SCAN": -1, "r²SCAN": 1, "HSEsol": 0}, "growth_of_its_distance_from_the_conduction_band_meV_per_GPa": {"HSE06": 25, "DD-r²SCAN": 25, "r²SCAN": 24, "HSEsol": 22}}], "agreement_of_the_methods": "Each of the defect's volumes and slopes has 3 to 4 methods. Of the 17 that aren't close to zero, they agree on every sign, and their range is a median 10% of the largest size. They agree on the order of the charges' volumes.", "series_in_HSE06": {"hydrostatic_pressure": {"volume_change_%": [-1.5, 0.0, 1.5], "pressure_GPa": [3.61, 0.0, -3.33], "band_gap_eV": [7.323, 7.238, 7.152], "charge_+1": {"change_in_formation_energy_meV": [263, 0, -269], "the_same_at_the_conduction_band_meV": [348, 0, -356], "mean_distance_from_Ti_to_its_7_nearest_O_Å": [2.038, 2.049, 2.061], "mean_distance_from_La_to_its_8_nearest_O_Å": [2.402, 2.416, 2.431]}, "charge_0": {"change_in_formation_energy_meV": [247, 0, -254], "mean_distance_from_Ti_to_its_7_nearest_O_Å": [2.037, 2.049, 2.061], "mean_distance_from_La_to_its_8_nearest_O_Å": [2.392, 2.405, 2.419]}, "charge_-1": {"change_in_formation_energy_meV": [246, 0, -250], "mean_distance_from_Ti_to_its_7_nearest_O_Å": [2.057, 2.068, 2.078], "mean_distance_from_La_to_its_8_nearest_O_Å": [2.379, 2.392, 2.406]}, "(+1/0)_above_the_valence_band_eV": [0.276, 0.292, 0.307], "(0/-1)_above_the_valence_band_eV": [0.927, 0.928, 0.931]}, "biaxial_strain_on_(0 0 1)": {"strain_%": [-2.0, -1.0, 0.0, 1.0, 2.0], "stress_GPa": [-9.11, -4.33, 0.0, 3.88, 7.31], "volume_change_per_unit_strain": 1.39, "band_gap_eV": [7.374, 7.32, 7.238, 7.15, 7.062], "rise_of_the_valence_top_beyond_its_mean_slope_meV": [-2, 1, 0, 5, 11], "charge_+1": {"change_in_formation_energy_meV": [267, 145, 0, -152, -315], "the_same_at_the_conduction_band_meV": [402, 226, 0, -241, -492], "mean_distance_from_Ti_to_its_7_nearest_O_Å": [2.031, 2.04, 2.049, 2.06, 2.072], "mean_distance_from_La_to_its_8_nearest_O_Å": [2.395, 2.405, 2.416, 2.428, 2.44]}, "charge_0": {"change_in_formation_energy_meV": [335, 175, 0, -187, -385], "mean_distance_from_Ti_to_its_7_nearest_O_Å": [2.029, 2.039, 2.049, 2.06, 2.072], "mean_distance_from_La_to_its_8_nearest_O_Å": [2.385, 2.395, 2.405, 2.416, 2.428]}, "charge_-1": {"change_in_formation_energy_meV": [380, 192, 0, -203, -412], "mean_distance_from_Ti_to_its_7_nearest_O_Å": [2.047, 2.057, 2.068, 2.078, 2.09], "mean_distance_from_La_to_its_8_nearest_O_Å": [2.374, 2.383, 2.392, 2.402, 2.412]}, "(+1/0)_above_the_valence_band_eV": [0.36, 0.322, 0.292, 0.257, 0.222], "(0/-1)_above_the_valence_band_eV": [0.973, 0.944, 0.928, 0.912, 0.902]}, "uniaxial_stress_along_[1 0 0]_unless_another_is_named": {"strain_%": [-1.0, 0.0, 1.0], "stress_GPa": [-4.05, 0.0, 3.74], "volume_change_per_unit_strain": 0.66, "band_gap_eV": [7.277, 7.238, 7.197], "charge_+1": {"direction": ["[1 0 0]", null, "[0 1 0]"], "change_in_formation_energy_meV": [61, 0, -81], "the_same_at_the_conduction_band_meV": [100, 0, -122], "mean_distance_from_Ti_to_its_7_nearest_O_Å": [2.046, 2.049, 2.055], "mean_distance_from_La_to_its_8_nearest_O_Å": [2.411, 2.416, 2.422]}, "charge_0": {"direction": ["[1 0 0]", null, "[0 1 0]"], "change_in_formation_energy_meV": [58, 0, -114], "mean_distance_from_Ti_to_its_7_nearest_O_Å": [2.045, 2.049, 2.055], "mean_distance_from_La_to_its_8_nearest_O_Å": [2.4, 2.405, 2.411]}, "charge_-1": {"direction": ["[0 1 0]", null, "[1 0 0]"], "change_in_formation_energy_meV": [90, 0, -96], "mean_distance_from_Ti_to_its_7_nearest_O_Å": [2.061, 2.068, 2.071], "mean_distance_from_La_to_its_8_nearest_O_Å": [2.388, 2.392, 2.397]}, "(+1/0)_above_the_valence_band_eV": [0.288, 0.292, 0.258], "(0/-1)_above_the_valence_band_eV": [0.961, 0.928, 0.946]}}, "run_times": ["HSE06 relaxation and search for lower states of the perfect supercell, in the DFT code (180 atoms): 38 s on one H200.", "HSE06 relaxation and search for lower states, in the DFT code, 3 runs (180 atoms): 47 to 64 s each on one H100.", "HSE06 relaxations and searches for lower states under strain of the perfect supercell, in the DFT code, 4 runs (180 atoms): 69 to 143 s each on one H200.", "HSE06 relaxations and searches for lower states under strain, in the DFT code, 3 runs (180 atoms): 278 to 298 s each on one H100.", "DD-r²SCAN relaxation and search for lower states of the perfect supercell, in the DFT code (180 atoms): 55 s on one H200.", "DD-r²SCAN relaxation and search for lower states, in the DFT code, 3 runs (180 atoms): 74 to 82 s each on one H100.", "r²SCAN relaxation and search for lower states of the perfect supercell, in the DFT code (180 atoms): 201 s on 16 vCPUs (AMD EPYC).", "r²SCAN relaxation and search for lower states, in the DFT code, 3 runs (180 atoms): 280 to 476 s each on 16 vCPUs (AMD EPYC 9755, Intel Xeon 6975P-C).", "HSEsol relaxation and search for lower states of the perfect supercell, in the DFT code (180 atoms): 69 s on one H100.", "HSEsol relaxation and search for lower states, in the DFT code, 3 runs (180 atoms): 65 to 82 s each on one H100."]}